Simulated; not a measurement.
{"series": "added HBr, on bare rutile GeO₂(110)", "what_changes": "the coverage", "about": "These values are gathered from the members' own records, and the series may have further members that aren't given here. A pair of members is compared in the methods that have both. The methods disagree on it if two put it in opposite orders, each by more than any stated margin, and it's otherwise too close to tell if one is within that margin. Signs are counted likewise. A percentage is null where the mean size is within the margin. Agreement between methods doesn't show that they're right.", "quantities": [{"quantity": "the mean energy of HBr(g) → HBr(surface, split or whole), in eV", "methods_and_checks": ["r²SCAN+rVV10, on the lowest structures that a search on learned potentials and DFT's relaxations found. A mean or a change counts from the starting surface. RPBE, rev-vdW-DF2 and HSE06 are single points on the r²SCAN+rVV10 structures and lattice, and of those only rev-vdW-DF2 has dispersion. The cell keeps the untreated lattice, so a modified layer can be strained. Energies have no zero-point, thermal or spin–orbit terms, and none is a barrier. These values haven't been checked against measurements."], "members": [{"member": "0.9 per nm², or 1/6 for each (1×1) cell of the unreconstructed face", "note": "The added atoms lie on the surface, and break none of its back bonds. Still whole: 0 of the 1 HBr.", "r²SCAN+rVV10": -1.91, "RPBE": -0.98, "rev-vdW-DF2": -1.65, "HSE06": -1.55}, {"member": "1.9 per nm², or 1/3 for each (1×1) cell of the unreconstructed face", "note": "The added atoms lie on the surface, and break none of its back bonds. Still whole: 0 of the 2 HBr.", "r²SCAN+rVV10": -1.92, "RPBE": -0.96, "rev-vdW-DF2": -1.65, "HSE06": -1.56}, {"member": "2.8 per nm², or 1/2 for each (1×1) cell of the unreconstructed face", "note": "The added atoms lie on the surface, and break none of its back bonds. Still whole: 0 of the 3 HBr.", "r²SCAN+rVV10": -1.88, "RPBE": -0.94, "rev-vdW-DF2": -1.62, "HSE06": -1.51}, {"member": "3.7 per nm², or 2/3 for each (1×1) cell of the unreconstructed face", "note": "The added atoms lie on the surface, and break none of its back bonds. Still whole: 0 of the 4 HBr.", "r²SCAN+rVV10": -1.67, "RPBE": -0.68, "rev-vdW-DF2": -1.42, "HSE06": -1.28}, {"member": "5.6 per nm², or 1 for each (1×1) cell of the unreconstructed face", "note": "The added atoms lie on the surface, and break none of its back bonds. Still whole: 1 of the 6 HBr.", "r²SCAN+rVV10": -1.2, "RPBE": -0.29, "rev-vdW-DF2": -1.0, "HSE06": -0.82}, {"member": "8.4 per nm², or 3/2 for each (1×1) cell of the unreconstructed face", "note": "Back bonds broken in the cell: 15. Added atoms that lie beneath a neighbour, other than H on N, O or a halogen: 0. Atoms other than H, N, O, S and halogens that lie over 1.2 Å from the starting places that they best match: 3 Ge (up to 4.5 Å; 3 lifted by over 1.5 Å, and at most 3.3). Still whole: 0 of the 9 HBr. New bonds among the surface's own atoms: 3 Ge–O.", "r²SCAN+rVV10": -0.95, "RPBE": -0.45, "rev-vdW-DF2": -0.86, "HSE06": -0.72}], "agreement": {"margin": 0.03, "all methods": {"on_each_member's_sign": {"agree": 6, "disagree": 0}, "on_each_pair's_order": {"agree": 11, "disagree": 1, "too_close_to_tell": 3}}, "RPBE against r²SCAN+rVV10": {"on_each_member's_sign": {"agree": 6, "disagree": 0}, "on_each_pair's_order": {"agree": 11, "disagree": 1, "too_close_to_tell": 3}, "mean_difference": 0.872, "mean_absolute_difference_as_percent_of_the_mean_size": 54.9, "mean_absolute_difference_in_changes_between_members_as_percent_of_their_mean_size": 36.3}, "rev-vdW-DF2 against r²SCAN+rVV10": {"on_each_member's_sign": {"agree": 6, "disagree": 0}, "on_each_pair's_order": {"agree": 12, "disagree": 0, "too_close_to_tell": 3}, "mean_difference": 0.222, "mean_absolute_difference_as_percent_of_the_mean_size": 14.0, "mean_absolute_difference_in_changes_between_members_as_percent_of_their_mean_size": 15.2}, "HSE06 against r²SCAN+rVV10": {"on_each_member's_sign": {"agree": 6, "disagree": 0}, "on_each_pair's_order": {"agree": 13, "disagree": 0, "too_close_to_tell": 2}, "mean_difference": 0.348, "mean_absolute_difference_as_percent_of_the_mean_size": 21.9, "mean_absolute_difference_in_changes_between_members_as_percent_of_their_mean_size": 12.1}}}, {"quantity": "the rise of the vacuum level over the slab's inside, in eV", "methods_and_checks": [{"for": ["0.9 per nm², or 1/6 for each (1×1) cell of the unreconstructed face", "1.9 per nm², or 1/3 for each (1×1) cell of the unreconstructed face", "2.8 per nm², or 1/2 for each (1×1) cell of the unreconstructed face", "3.7 per nm², or 2/3 for each (1×1) cell of the unreconstructed face", "5.6 per nm², or 1 for each (1×1) cell of the unreconstructed face"], "about": "r²SCAN+rVV10, on the lowest structures that a search on learned potentials and DFT's relaxations found. A mean or a change counts from the starting surface. RPBE, rev-vdW-DF2 and HSE06 are single points on the r²SCAN+rVV10 structures and lattice, and of those only rev-vdW-DF2 has dispersion. The cell keeps the untreated lattice, so a modified layer can be strained. Energies have no zero-point, thermal or spin–orbit terms, and none is a barrier. These values haven't been checked against measurements."}, {"for": ["8.4 per nm², or 3/2 for each (1×1) cell of the unreconstructed face"], "about": "r²SCAN+rVV10, on the lowest structures that a search on learned potentials and DFT's relaxations found. A mean or a change counts from the starting surface. RPBE, rev-vdW-DF2 and HSE06 are single points on the r²SCAN+rVV10 structures and lattice, and of those only rev-vdW-DF2 has dispersion. The cell keeps the untreated lattice, so a modified layer can be strained. Energies have no zero-point, thermal or spin–orbit terms, and none is a barrier. These values haven't been checked against measurements. A rebuilt layer's shift of levels depends on the structure that its search ended in, which all the methods share. In 76 such layers a second search moved it by a mean 22% (0.24 eV) in r²SCAN+rVV10, and by up to 2 eV, with a change of sign. It moved 78 plain overlayers' shifts by a mean 4%, and seven of those by 0.05 to 0.5 eV."}], "members": [{"member": "0.9 per nm², or 1/6 for each (1×1) cell of the unreconstructed face", "r²SCAN+rVV10": -0.13, "RPBE": -0.11, "rev-vdW-DF2": -0.15, "HSE06": -0.14}, {"member": "1.9 per nm², or 1/3 for each (1×1) cell of the unreconstructed face", "r²SCAN+rVV10": -0.24, "RPBE": -0.19, "rev-vdW-DF2": -0.26, "HSE06": -0.25}, {"member": "2.8 per nm², or 1/2 for each (1×1) cell of the unreconstructed face", "r²SCAN+rVV10": -0.29, "RPBE": -0.23, "rev-vdW-DF2": -0.32, "HSE06": -0.31}, {"member": "3.7 per nm², or 2/3 for each (1×1) cell of the unreconstructed face", "r²SCAN+rVV10": -0.27, "RPBE": -0.2, "rev-vdW-DF2": -0.31, "HSE06": -0.28}, {"member": "5.6 per nm², or 1 for each (1×1) cell of the unreconstructed face", "r²SCAN+rVV10": 0.02, "RPBE": -0.05, "rev-vdW-DF2": -0.29, "HSE06": 0.0}, {"member": "8.4 per nm², or 3/2 for each (1×1) cell of the unreconstructed face", "r²SCAN+rVV10": -1.52, "RPBE": -1.41, "rev-vdW-DF2": -1.49, "HSE06": -1.55}], "agreement": {"margin": 0.03, "all methods": {"on_each_member's_sign": {"agree": 5, "disagree": 0, "too_close_to_tell": 1}, "on_each_pair's_order": {"agree": 9, "disagree": 1, "too_close_to_tell": 5}}, "RPBE against r²SCAN+rVV10": {"on_each_member's_sign": {"agree": 5, "disagree": 0, "too_close_to_tell": 1}, "on_each_pair's_order": {"agree": 13, "disagree": 0, "too_close_to_tell": 2}, "mean_difference": 0.04, "mean_absolute_difference_as_percent_of_the_mean_size": 15.4, "mean_absolute_difference_in_changes_between_members_as_percent_of_their_mean_size": 12.9}, "rev-vdW-DF2 against r²SCAN+rVV10": {"on_each_member's_sign": {"agree": 5, "disagree": 0, "too_close_to_tell": 1}, "on_each_pair's_order": {"agree": 9, "disagree": 1, "too_close_to_tell": 5}, "mean_difference": -0.065, "mean_absolute_difference_as_percent_of_the_mean_size": 18.2, "mean_absolute_difference_in_changes_between_members_as_percent_of_their_mean_size": 21.6}, "HSE06 against r²SCAN+rVV10": {"on_each_member's_sign": {"agree": 5, "disagree": 0, "too_close_to_tell": 1}, "on_each_pair's_order": {"agree": 13, "disagree": 0, "too_close_to_tell": 2}, "mean_difference": -0.0167, "mean_absolute_difference_as_percent_of_the_mean_size": 4.0, "mean_absolute_difference_in_changes_between_members_as_percent_of_their_mean_size": 1.7}}}, {"quantity": "the energy to take off H₂O(g), in eV", "methods_and_checks": ["r²SCAN+rVV10. Each value is one local removal from the lowest structure that a search found, with ligands from within 5 Å. What stays behind was only relaxed, so a value is an upper bound, and can jump by several eV between members with the atom that was within reach and how well its hole heals. All the methods share those structures, so their agreement doesn't make such a jump a trend in etching. None has been checked against a measurement. RPBE, rev-vdW-DF2 and HSE06 are single points on the r²SCAN+rVV10 structures and lattice, and of those only rev-vdW-DF2 has dispersion. The cell keeps the untreated lattice, so a modified layer can be strained. Energies have no zero-point, thermal or spin–orbit terms, and none is a barrier."], "members": [{"member": "1.9 per nm², or 1/3 for each (1×1) cell of the unreconstructed face", "note": "Bonds cut: 3 Ge–O and 2 O–H. It had none of its 2 ligands, and took 2 from other atoms. With the rest in its lowest known form it would be 2.51 eV in r²SCAN+rVV10.", "r²SCAN+rVV10": 4.41, "RPBE": 2.75, "rev-vdW-DF2": 3.87, "HSE06": 3.85}, {"member": "2.8 per nm², or 1/2 for each (1×1) cell of the unreconstructed face", "note": "Bonds cut: 2 Ge–O and 2 O–H. It had none of its 2 ligands, and took 2 from other atoms.", "r²SCAN+rVV10": 3.52, "RPBE": 1.94, "rev-vdW-DF2": 2.96, "HSE06": 3.02}, {"member": "3.7 per nm², or 2/3 for each (1×1) cell of the unreconstructed face", "note": "Bonds cut: 2 Ge–O and 1 O–H. It had 1 of its 2 ligands, and took 1 from other atoms.", "r²SCAN+rVV10": 3.47, "RPBE": 2.14, "rev-vdW-DF2": 3.02, "HSE06": 3.02}, {"member": "5.6 per nm², or 1 for each (1×1) cell of the unreconstructed face", "note": "Bonds cut: 2 Ge–O, 1 O–H and 1 Br–H. It had none of its 2 ligands, and took 2 from other atoms.", "r²SCAN+rVV10": 1.04, "RPBE": 0.74, "rev-vdW-DF2": 0.93, "HSE06": 0.89}, {"member": "8.4 per nm², or 3/2 for each (1×1) cell of the unreconstructed face", "note": "Bonds cut: 2 Ge–O and 1 O–H. It had 1 of its 2 ligands, and took 1 from other atoms.", "r²SCAN+rVV10": 1.3, "RPBE": 0.01, "rev-vdW-DF2": 0.98, "HSE06": 0.71}], "agreement": {"margin": 0.03, "all methods": {"on_each_member's_sign": {"agree": 4, "disagree": 0, "too_close_to_tell": 1}, "on_each_pair's_order": {"agree": 8, "disagree": 2}}, "RPBE against r²SCAN+rVV10": {"on_each_member's_sign": {"agree": 4, "disagree": 0, "too_close_to_tell": 1}, "on_each_pair's_order": {"agree": 8, "disagree": 2}, "mean_difference": -1.23, "mean_absolute_difference_as_percent_of_the_mean_size": 44.8, "mean_absolute_difference_in_changes_between_members_as_percent_of_their_mean_size": 33.6}, "rev-vdW-DF2 against r²SCAN+rVV10": {"on_each_member's_sign": {"agree": 5, "disagree": 0}, "on_each_pair's_order": {"agree": 9, "disagree": 1}, "mean_difference": -0.396, "mean_absolute_difference_as_percent_of_the_mean_size": 14.4, "mean_absolute_difference_in_changes_between_members_as_percent_of_their_mean_size": 12.5}, "HSE06 against r²SCAN+rVV10": {"on_each_member's_sign": {"agree": 5, "disagree": 0}, "on_each_pair's_order": {"agree": 8, "disagree": 1, "too_close_to_tell": 1}, "mean_difference": -0.45, "mean_absolute_difference_as_percent_of_the_mean_size": 16.4, "mean_absolute_difference_in_changes_between_members_as_percent_of_their_mean_size": 11.0}}}, {"quantity": "the energy to take off GeBr₄(g), in eV", "methods_and_checks": ["r²SCAN+rVV10. Each value is one local removal from the lowest structure that a search found, with ligands from within 5 Å. What stays behind was only relaxed, so a value is an upper bound, and can jump by several eV between members with the atom that was within reach and how well its hole heals. All the methods share those structures, so their agreement doesn't make such a jump a trend in etching. None has been checked against a measurement. RPBE, rev-vdW-DF2 and HSE06 are single points on the r²SCAN+rVV10 structures and lattice, and of those only rev-vdW-DF2 has dispersion. The cell keeps the untreated lattice, so a modified layer can be strained. Energies have no zero-point, thermal or spin–orbit terms, and none is a barrier."], "members": [{"member": "3.7 per nm², or 2/3 for each (1×1) cell of the unreconstructed face", "note": "Bonds cut: 6 Ge–O and 4 Ge–Br. It had none of its 4 ligands, and took 4 from other atoms.", "r²SCAN+rVV10": 4.87, "RPBE": 0.85, "rev-vdW-DF2": 3.88, "HSE06": 3.17}, {"member": "5.6 per nm², or 1 for each (1×1) cell of the unreconstructed face", "note": "Bonds cut: 6 Ge–O, 3 Ge–Br and 1 Br–H. It had none of its 4 ligands, and took 4 from other atoms. With the rest in its lowest known form it would be 1.34 eV in r²SCAN+rVV10.", "r²SCAN+rVV10": 1.51, "RPBE": -2.12, "rev-vdW-DF2": 0.87, "HSE06": -0.11}, {"member": "8.4 per nm², or 3/2 for each (1×1) cell of the unreconstructed face", "note": "Bonds cut: 1 Ge–O and 1 Ge–Br. It had 3 of its 4 ligands, and took 1 from other atoms.", "r²SCAN+rVV10": 1.37, "RPBE": -0.94, "rev-vdW-DF2": 1.08, "HSE06": 0.09}], "agreement": {"margin": 0.03, "all methods": {"on_each_member's_sign": {"agree": 1, "disagree": 2}, "on_each_pair's_order": {"agree": 2, "disagree": 1}}, "RPBE against r²SCAN+rVV10": {"on_each_member's_sign": {"agree": 1, "disagree": 2}, "on_each_pair's_order": {"agree": 2, "disagree": 1}, "mean_difference": -3.32, "mean_absolute_difference_as_percent_of_the_mean_size": 128.5, "mean_absolute_difference_in_changes_between_members_as_percent_of_their_mean_size": 48.9}, "rev-vdW-DF2 against r²SCAN+rVV10": {"on_each_member's_sign": {"agree": 3, "disagree": 0}, "on_each_pair's_order": {"agree": 2, "disagree": 1}, "mean_difference": -0.64, "mean_absolute_difference_as_percent_of_the_mean_size": 24.8, "mean_absolute_difference_in_changes_between_members_as_percent_of_their_mean_size": 20.0}, "HSE06 against r²SCAN+rVV10": {"on_each_member's_sign": {"agree": 2, "disagree": 1}, "on_each_pair's_order": {"agree": 2, "disagree": 1}, "mean_difference": -1.53, "mean_absolute_difference_as_percent_of_the_mean_size": 59.4, "mean_absolute_difference_in_changes_between_members_as_percent_of_their_mean_size": 12.0}}}]}